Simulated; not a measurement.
{"series": "A film of polar (Pca2₁) HfO₂ (001), 8 cation planes thick, at the polar bulk's lattice, between IrAl(110) electrodes, polarised upwards, with one O moved from the film's outermost layer into the electrode", "what_changes": "the defect's depth, from the bottom", "about": "These values are gathered from the members' own records, and the series may have further members that aren't given here. A pair of members is compared in the methods that have both. The methods disagree on it if two put it in opposite orders, each by more than any stated margin, and it's otherwise too close to tell if one is within that margin. Signs are counted likewise. A percentage is null where the mean size is within the margin. Agreement between methods doesn't show that they're right.", "quantities": [{"quantity": "the energy to make the defect, in eV", "methods_and_checks": ["Each is a shorted, periodic stack at 0 K, relaxed in r²SCAN+rVV10 in VASP from one domain, with interfaces that the learned potential PET-MAD proposed. The other methods are single points on that structure. The electrodes are strained onto the film, by amounts and in cells that can differ between members. An alloy is one ordered arrangement. A stack with an electrode of pure Fe, Co or Ni has collinear spin, and any other has no spin, even if it's magnetic. A defect can trade electrons with the electrodes, and a charged one is then a sheet of charge, which can cost more than a dilute one would. Against measurements of which electrode takes more oxygen from Hf₀.₅Zr₀.₅O₂, three of four pairs are in the right order, which just misses our mark. TiN rightly comes before RuO₂, Mo and Pt, but W wrongly comes after Pt, by 0.3 eV (9%). Faces of nearly the same energy can have very different barriers, and the search can miss a lower one. Between HfO₂, Hf₀.₅Zr₀.₅O₂ and ZrO₂ on one electrode, beyond the usual shift between those films, 30% of the barriers differed by over 0.25 eV (14% of their mean), and the worst by 2.5 eV, which can reverse the change on switching. So such a difference may come from the face that was found, and not from the film or electrode."], "members": [{"member": "at the bottom face", "note": "There is one in 79 Å², and the emptied site is -1.4 Å above the bottom cation plane and the atom is -5.1 Å above the bottom cation plane. It has doubts on a distorted electrode and the k-mesh.", "r²SCAN+rVV10": 3.6, "PBEsol": 3.25, "LDA": 3.02, "RPBE": 3.69}, {"member": "at the top face", "note": "There is one in 79 Å², and the emptied site is 18.0 Å above the bottom cation plane and the atom is 21.4 Å above the bottom cation plane. It has doubts on the k-mesh.", "r²SCAN+rVV10": 3.98, "PBEsol": 3.65, "LDA": 3.48, "RPBE": 4.03}], "agreement": {"margin": 0.05, "all methods": {"on_each_member's_sign": {"agree": 2, "disagree": 0}, "on_each_pair's_order": {"agree": 1, "disagree": 0}}, "PBEsol against r²SCAN+rVV10": {"on_each_member's_sign": {"agree": 2, "disagree": 0}, "on_each_pair's_order": {"agree": 1, "disagree": 0}, "mean_difference": -0.34, "mean_absolute_difference_as_percent_of_the_mean_size": 9.0, "mean_absolute_difference_in_changes_between_members_as_percent_of_their_mean_size": 5.3}, "LDA against r²SCAN+rVV10": {"on_each_member's_sign": {"agree": 2, "disagree": 0}, "on_each_pair's_order": {"agree": 1, "disagree": 0}, "mean_difference": -0.54, "mean_absolute_difference_as_percent_of_the_mean_size": 14.2, "mean_absolute_difference_in_changes_between_members_as_percent_of_their_mean_size": 21.1}, "RPBE against r²SCAN+rVV10": {"on_each_member's_sign": {"agree": 2, "disagree": 0}, "on_each_pair's_order": {"agree": 1, "disagree": 0}, "mean_difference": 0.07, "mean_absolute_difference_as_percent_of_the_mean_size": 1.8, "mean_absolute_difference_in_changes_between_members_as_percent_of_their_mean_size": 10.5}}}]}